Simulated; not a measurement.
{"formula": "FrK2F3", "space_group": "P-3m1", "property": "effective masses", "method": {"name": "r²SCAN without spin–orbit coupling or phonons, as the bare bands' conductivity masses, averaged over each edge's carriers at 300 K", "program": "The DFT code and BoltzTraP2 26.3.1"}, "notes": ["A carrier's mass is the harmonic mean over directions.", "The distance to the next band is the least at one k-point, among the states within 0.1 eV of the edge.", "Spin–orbit coupling on its heavy atoms can change the masses markedly.", "The remaining notes are on the crystal's structure and ground state.", "Nearly all the compounds of Fr from which the hull is built are copies of like elements' compounds, so a missing competing phase is likelier than usual.", "The gap of a halide in r²SCAN is typically 25 to 35% too narrow, by our tests.", "With spin–orbit coupling a gap in r²SCAN is usually too narrow, so it needn't be nearer the real one than the gap without."], "caution": "Some of these results are doubtful; see the notes after them.", "structure": {"cell": {"a": 3.969, "c": 9.686}, "sites": [["Fr", "1a", 0, 0, 0], ["K", "2d", "1/3", "2/3", 0.351], ["F", "1b", 0, 0, 0.5], ["F", "2d", "1/3", "2/3", 0.7983]], "relaxed_in": "r²SCAN", "starting_structure": "a guess, made by putting other elements into another crystal's structure, with its cell estimated from like compounds, by learned potentials and a fit to DFT's volumes"}, "values": {"electron_mass_mₑ": 0.42, "electron_masses_by_direction_mₑ": {"in the ab plane": 0.35, "along c": 0.77}, "electron_density_of_states_mass_mₑ": 0.44, "effective_density_of_conduction_states_at_300_K_per_cm3": 7.4e+18, "conduction_bottom_at": "Γ", "distance_to_the_next_conduction_band_eV": 1.26, "hole_mass_mₑ": 20, "hole_masses_by_direction_mₑ": {"in the ab plane": 22, "along c": 17}, "hole_density_of_states_mass_mₑ": 22, "effective_density_of_valence_states_at_300_K_per_cm3": 2.6e+21, "valence_top_at": "M", "distance_to_the_next_valence_band_eV": 0.01}, "ground_state": {"method": "r²SCAN", "program": "dft", "energy_above_hull_meV_per_atom": 30, "magnetic_order": "none"}, "notes_on_the_results": {"on_the_method": {"known_error": "We have no test on bands as narrow as its holes', whose masses depend strongly on the functional, and whose real carriers often hop as small polarons, while in our tests the electrons' masses of 12 semiconductors were 8% off HSE06's."}}, "run_times": {"this_property": ["r²SCAN single point with band energies, 3 runs (6 atoms, 72 k-points): from 8 s (bands at 43 k-points) to 14 s (bands at 114 k-points) on 4 vCPUs (Intel Xeon), summing to 31 s.", "r²SCAN single point with band energies, 2 runs (6 atoms, 72 k-points, bands at 320 k-points): 10 to 11 s each on 16 vCPUs (Intel Xeon).", "BoltzTraP2, band interpolation and Boltzmann transport (6 atoms, 8 bands, 177 irreducible k-points): 10 s on 4 vCPUs (Intel Xeon).", "Together these used 8.3 vCPU-minutes."]}}